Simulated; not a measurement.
{"formula": "In2Se5", "space_group": "C2/c", "property": "relaxed structure and formation energy", "method": {"name": "r²SCAN+rVV10", "program": "dft", "known_error": "On layered crystals in our tests, it missed measured formation enthalpies by 0.08 eV per atom and volumes by 1.9% on average. Its competing phases and elements may have used any of our builds. Put on one zero, their energies agreed within 0.13 meV per atom in nine of ten, but about one magnetic run in fifty ended in another state."}, "notes": ["The hull is built from a list of measured and predicted phases of these elements, in the same method. Most of those were relaxed by a learned potential and then loosely by DFT, which in a few left the potential's cell as it was.", "A label such as In1 counts that element's sites, in the structure's order.", "The formation energy is relative to fcc In and trigonal Se.", "The gap in r²SCAN+rVV10 is typically 20 to 30% too narrow, by our tests."], "caution": "Some of these results are doubtful; see the notes after them.", "values": {"formation_energy_eV_per_atom": -0.46, "energy_above_hull_meV_per_atom": 21, "cohesive_energy_eV_per_atom": 3.15, "band_gap_eV": 1.35, "gap_is_direct": false, "least_direct_gap_eV": 1.45, "density_g_per_cm3": 5.35, "volume_Å3_per_atom": 27.69, "magnetic_order": "none", "dimensions_of_bonding": 2, "is_polar": false, "nearest_neighbours_Å": {"Se–Se": 2.38, "In–Se": 2.54}, "neighbours": {"In1": "4 Se at 2.55 to 2.68 Å [InSe₄, with angles of 96 to 128°]", "In2 and In3": "5 Se (4 at 2.54 to 2.74 and 1 at 3.39 to 3.46 Å) [1 more Se at 3.67 to 3.68 Å]", "Se1 and Se6": "2 Se at 2.38 to 2.40 Å (105 to 106° apart)", "Se2 and Se4": "3 In at 2.62 to 2.72 Å", "Se3 and Se5": "1 Se at 2.38 to 2.39 Å and 1 In at 2.54 to 2.55 Å (Se–Se–In 93 to 96°)", "Se7": "4 In (3 at 2.62 to 2.74 and 1 at 3.46 Å)", "Se8": "1 Se at 2.40 Å and 2 In at 2.56 and 3.39 Å"}, "shortest_distances_of_other_pairs_Å": {"In–In": 3.55}, "lowest_mixture_of_other_formulas": [{"formula": "In2Se3", "space_group": "I4_1/amd", "share_of_atoms": 0.714, "formation_energy_eV_per_atom": -0.674, "structure_is_by_analogy": true}, {"formula": "Se", "share_of_atoms": 0.286}], "energy_above_that_mixture_meV_per_atom": 21}, "structure": {"cell": {"a": 15.503, "b": 4.089, "c": 37.131, "beta": 98.78}, "sites": [["In", "8f", 0.0099, 0.1161, 0.4451], ["In", "8f", 0.1338, 0.3857, 0.6152], ["In", "8f", 0.2013, 0.2736, 0.7826], ["Se", "4e", 0, 0.2724, 0.25], ["Se", "8f", 0.0355, 0.1105, 0.1275], ["Se", "8f", 0.0514, 0.3756, 0.7999], ["Se", "8f", 0.0884, 0.3893, 0.5416], ["Se", "8f", 0.1719, 0.0258, 0.4675], ["Se", "8f", 0.1878, 0.3314, 0.9182], ["Se", "8f", 0.1898, 0.2787, 0.7083], ["Se", "8f", 0.2018, 0.025, 0.3679]], "relaxed_in": "r²SCAN+rVV10", "before_relaxation": {"source": "a guess, made by putting other elements into another crystal's structure, and relaxing or resizing it with learned potentials", "space_group": "C2/c", "cell": {"a": 15.941, "b": 4.125, "c": 39.686, "beta": 99.94}, "sites": [["In", "8f", 0.0097, 0.0494, 0.4408], ["In", "8f", 0.1374, 0.4547, 0.6123], ["In", "8f", 0.1985, 0.3681, 0.7774], ["Se", "4e", 0, 0.2399, 0.25], ["Se", "8f", 0.0456, 0.0445, 0.1268], ["Se", "8f", 0.0543, 0.4062, 0.7962], ["Se", "8f", 0.0823, 0.4514, 0.5442], ["Se", "8f", 0.1701, 0.0194, 0.4606], ["Se", "8f", 0.1852, 0.3394, 0.915], ["Se", "8f", 0.1961, 0.3713, 0.7092], ["Se", "8f", 0.2013, 0.0163, 0.3689]]}}, "notes_on_the_results": {"notes": ["DFT reaches this structure both by itself and after a learned potential has taken the relaxation's first steps. No distortion of lower symmetry was looked for, except any that an order of spins or orbitals brings, so the crystal may be unstable against one.", "The crystal's relaxation moved far from the starting structure.", "Through its 4 Se, In1 shares edges with 2 In, and corners with 2 In (In–Se–In 101°). Through their 5 Se, In2 and In3 each share edges with 3 In, and corners with 4 In (In–Se–In 101 to 167°).", "The strongest bonds, judged by their lengths, form layers, and the shortest contact between those is In–Se at 3.39 Å.", "Another structure of this formula, one built by analogy with a form of In₂Te₅, in space group Cc, lies 2 meV per atom below the crystal, which counts as a tie, and has nearly the same volume.", "No moments survive from a start with parallel spins.", "The band gap is indirect, from the zone-boundary point k = (1, 0, 0) to Γ. The least direct gap lies at Γ. Here k is in the reciprocal axes of the conventional cell."]}, "run_times": {"relaxation_and_ground_state": ["The learned potential PET-MAD, first guess at the structure, which DFT may not use (42 atoms): 16 s on 4 vCPUs (Intel Xeon).", "r²SCAN+rVV10 single point, 2 runs (42 atoms, 20 k-points, spin-polarised): 26 to 48 s each on 16 vCPUs (AMD EPYC).", "r²SCAN+rVV10 relaxation, 4 runs (42 atoms): from 26 s (12 k-points, 5 steps) to 72 s (20 k-points, 9 steps) on 16 vCPUs (AMD EPYC), summing to 2.9 min.", "r²SCAN+rVV10 single point with band energies, 2 runs (42 atoms, 20 k-points): 31 s (bands at 15 k-points) and 45 s (bands at 30 k-points) on 16 vCPUs (AMD EPYC).", "Together these used 87 vCPU-minutes."]}}